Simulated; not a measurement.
{"material": "P6₃/mmc AuSn(10-11) on I4/mmm Ba₂HfS₄(001)", "family": "metals on semiconductors and insulators", "design": {"substrate": "Ba2HfS4", "film": "AuSn", "fit": 1}, "method": "One abrupt interface between two stoichiometric slabs in vacuum, at 0 K, with the film strained to the substrate. Indices are on the axes of each space group's standard setting. Each crystal was relaxed beforehand in r²SCAN+rVV10 in VASP. The learned potential PET-MAD ranked its faces and endings, and with D3 chose the arrangement, and but for magnetic metals and some other magnets set the film's thinning and inner displacements and each slab's far face, which DFT holds as they are. r²SCAN+rVV10 in our DFT code (PAW, 480 eV, dipole correction) relaxed up to 6 Å on each side of the interface, and the same atoms of each slab alone, for up to three pairs of endings. The values are those of the pair with the highest work of separation less the cost of its two cuts, which is the potential's less what the bare slabs gain in DFT. Band edges are those of the unstrained bulk crystals in HSE06, plus any spin–orbit shift from r²SCAN in VASP, lined up by the atoms' potentials in each slab's middle, and followed to the interface along any field there.", "check_against_measurements": {"summary": "The barriers were compared with published measurements on 249 pairs, whatever face was measured and with a pair's two barriers related by its measured gap, and were 0.45 eV off for electrons and 0.53 for holes (root mean square), with the largest misses on wide gaps. Their differences between two substrates under one metal beat predicting none, though for electrons only narrowly without the gaps of over 5 eV, but those between two metals on one substrate didn't: they were 0.44 eV off against 0.38, though 70% of those measured at 0.2 eV or more had the right sign. The works were compared with those of 62 pairs, mostly from liquid drops on ceramics or glass and then raised by 28% (the median by which the solid metals' calculated surface energies exceed their liquids' measured surface tensions), and were 0.76 J/m² too high on average, most of all on nitrides, SiC and diamond, and their differences were worse than predicting none (1.04 against 0.54 J/m²). The dipole is unchecked. Where two metals' barriers were calculated to differ by 0.65 eV or more, the measured difference was typically a third of that, so a ranking of metals is the calculation's, and may not hold in real contacts. The 25 electron barriers that were calculated at 0.6 eV or less, with 1.5 eV or more for holes, were 0.5 eV too low on average. About a fifth of the library was added after this comparison: most of its magnets, ordered alloys and semimetals, every crystal of over 24 atoms, and those with Pr, Nd or a noble gas. Eleven electron barriers with those metals, seven of them Cr's, were then 0.77 eV off, or 0.43 without Cr on BN, which was 2.2 eV too low. Three more were stopped unfinished.", "properties": {"electron barrier": {"bar": "missed, with an error in a change of substrate of 0.63 eV, against a bar of 0.40 and 1.31 for predicting no change", "least_change_taken_as_resolved": "0.65 eV"}, "hole barrier": {"bar": "missed, with an error in a change of substrate of 0.80 eV, against a bar of 0.40 and 1.71 for predicting no change", "least_change_taken_as_resolved": "0.8 eV"}}, "failed": {"a barrier's change between two metals on one substrate": "an error of 0.44 eV, against a bar of 0.40 and 0.38 for predicting no change", "work of separation": "an error in a change of 1.04 J/m², against a bar of 0.45 and 0.54 for predicting no change"}}, "known_limit": "Against measurements of liquid metals on crystals with a gap, this method's works of separation did worse than predicting no change. They are those of ideal, clean faces, and can be many times the measured ones, above all on diamond, SiC and nitrides. Our DFT code often warns that a k-mesh, which is shifted off Γ, lacks the crystal's symmetry. For 107 bulk crystals with that warning, the HSE06 gaps were within 0.1 eV of VASP's. Its effect on the slabs is untested.", "warnings": ["Nothing tests how far the two crystals would react in time, or whether this interface could be grown. Other faces, endings or oxygen contents can give very different values."], "caution": "Some of these results are doubtful; see the notes after them.", "substrate": {"formula": "Ba2HfS4", "space_group": "I4/mmm", "lattice_lengths_A": [4.922, 4.922, 15.737], "face": "(001)", "cells_in_the_ending": 1, "outer_planes_before_relaxing": "S, Ba at 0.3 Å, HfS₂ at 2.6 Å", "on_the_relaxed_bare_face": "each element's outermost atom lies at a depth of 0.0 Å for S, 0.4 Å for Ba and 2.5 Å for Hf", "hse06_gap_eV": 1.62, "r2scan_rvv10_gap_without_spin_orbit_coupling_eV": 1.15, "spin_orbit_coupling_included": true, "bare_ionisation_energy_eV": 4.88, "bare_electron_affinity_eV": 3.26}, "film": {"formula": "AuSn", "space_group": "P6_3/mmc", "lattice_lengths_A": [4.334, 4.334, 5.586], "face": "(10-11)", "cells_in_the_ending": 1, "outer_planes_before_relaxing": "Au, AuSn at 1.4 Å, Sn at 1.8 Å", "on_the_relaxed_bare_face": "each element's outermost atom lies at a depth of 0.0 Å for Au and 0.7 Å for Sn", "note": "The lattice lengths are the unstrained crystal's, and the bare levels the strained film's.", "bare_work_function_eV": 4.65}, "fit": "5 cells of AuSn(10-11) on 6 of Ba₂HfS₄(001), with [2-1-1-3] along [1-10], in 145.4 Å² and 206 atoms; the film is strained by +1.6% and −1.9% in the plane and +0.4% along its normal", "values": {"electron_barrier_eV": -0.1, "hole_barrier_eV": 1.72, "work_of_separation_J_per_m2": 0.79, "shortest_distance_across_A": 2.5, "interface_dipole_eV": 1.49}, "standard_errors": {"electron_barrier_eV": 0.2, "hole_barrier_eV": 0.2, "interface_dipole_eV": 0.2}, "definitions": {"electron_barrier_eV": "The substrate's conduction edge less the Fermi level.", "hole_barrier_eV": "The Fermi level less the substrate's valence edge.", "work_of_separation_J_per_m2": "The energy to part the interface into two relaxed slabs, with the film still strained.", "shortest_distance_across_A": "The shortest distance between an atom of the substrate and one of the film.", "interface_dipole_eV": "How far joining raises the film's levels against the substrate's, from where a common vacuum level puts them.", "standard_errors": "Rough allowances for tied endings, a field in a slab, charge in r²SCAN's bands or a semimetal's gap on the k-mesh. They aren't statistical, and leave out the method's own error."}, "search": ["the learned potential PET-MAD, with D3's dispersion, relaxed 32 placings of 2 pairs of endings, and has a work of separation of 0.84 J/m² for this one", "Ba₂HfS₄ ends, before relaxing and in one cell of its face, in S, Ba at 0.3 Å, HfS₂ at 2.6 Å", "AuSn ends, before relaxing and in one cell of its face, in Au, AuSn at 1.4 Å, Sn at 1.8 Å"], "other_endings": ["in the same DFT with AuSn ending in AuSn, Sn at 0.5 Å, Au at 1.8 Å, which ranks 0.21 J/m² behind: electron barrier −0.07 eV, hole barrier 1.69 eV, dipole +1.21 eV and work of separation 0.57 J/m², with a bare work function of 4.39 eV for AuSn and Sn–S nearest across (its joined cell's furthest atom, of Au, moved 0.69 Å; less sure, for charge in r²SCAN's own bands and a negative barrier)"], "bonding": "shortest distance across 2.50 Å (Au–S, the film's atom first); contacts within 1.17 times their covalent radii and 0.7 Å of both atoms' shortest: Au–S 2.8 per nm² at 2.50–2.53 Å, Sn–S 0.7 per nm² at 2.62 Å, Au–Ba 1.4 per nm² at 3.34–3.49 Å, Sn–Ba 4.1 per nm² at 3.62–4.11 Å", "structure": {"cell_A": [[4.922, 4.922, 0.0], [-14.766, 14.766, 0.0], [0.0, 0.0, 48.0]], "symbols": "S Ba Hf S S Ba S S Ba Hf S S Ba S S Ba Hf S S Ba S S Ba Hf S S Ba S S Ba Hf S S Ba S S Ba Hf S S Ba S S Ba Hf S S Ba S S Ba Hf S S Ba S S Ba Hf S S Ba S S Ba Hf S S Ba S S Ba Hf S S Ba S S Ba Hf S S Ba S S Ba Hf S S Ba S S Ba Hf S S Ba S S Ba Hf S S Ba S S Ba Hf S S Ba S S Ba Hf S S Ba S S Ba Hf S S Ba S Sn Au Sn Au Sn Au Sn Au Sn Au Sn Au Sn Au Sn Au Sn Au Sn Au Sn Au Sn Au Sn Au Sn Au Sn Au Sn Au Sn Au Sn Au Sn Au Sn Au Sn Au Sn Au Sn Au Sn Au Sn Au Sn Au Sn Au Sn Au Sn Au Sn Au Sn Au Sn Au Sn Au Sn Au Sn Au Sn Au Sn Au Sn Au Sn Au Sn Au", "substrate_atoms": 126, "positions_from_the_learned_potential_A": [[-4.93, 14.76, 7.13], [-7.38, 12.3, 7.55], [-4.92, 14.76, 9.65], [-7.38, 14.76, 9.69], [-4.92, 12.3, 9.69], [-7.38, 12.31, 11.92], [-4.92, 14.77, 12.24], [-7.38, 12.31, 15.0], [-4.92, 14.77, 15.32], [-7.38, 12.31, 17.55], [-4.92, 12.31, 17.55], [-7.38, 14.77, 17.55], [-9.84, 9.84, 19.79], [-7.38, 12.31, 20.11], [-4.92, 14.77, 22.87], [-7.38, 12.31, 23.18], [-4.93, 14.76, 25.43], [-7.38, 9.8, 25.45], [-9.83, 12.3, 25.44], [-7.34, 12.27, 27.5], [-4.97, 14.71, 27.94], [-9.85, 14.76, 7.13], [-12.3, 12.3, 7.55], [-9.84, 14.76, 9.65], [-12.3, 14.76, 9.69], [-9.84, 12.3, 9.69], [-12.31, 12.31, 11.92], [-9.84, 14.77, 12.24], [-7.38, 17.23, 15.0], [-9.84, 14.77, 15.32], [-7.38, 17.23, 17.55], [-9.84, 12.31, 17.55], [-12.31, 14.77, 17.55], [-9.84, 14.77, 19.79], [-7.38, 17.23, 20.11], [-9.84, 14.77, 22.87], [-7.38, 17.23, 23.18], [-9.84, 14.75, 25.38], [-7.39, 14.79, 25.43], [-9.87, 17.22, 25.47], [-7.33, 17.16, 27.71], [-9.89, 14.8, 27.98], [-0.0, 9.84, 7.13], [-2.46, 7.38, 7.55], [0.0, 9.84, 9.65], [-2.46, 9.84, 9.69], [0.0, 7.38, 9.69], [-2.46, 7.38, 11.92], [-0.0, 9.84, 12.24], [-2.46, 7.38, 15.0], [-0.0, 9.84, 15.32], [-2.46, 7.38, 17.55], [-0.0, 7.38, 17.55], [-2.46, 9.84, 17.55], [-4.92, 4.92, 19.79], [-2.46, 7.38, 20.11], [-0.0, 9.84, 22.87], [-2.46, 7.38, 23.18], [-4.91, 4.95, 25.39], [-2.45, 4.96, 25.43], [-4.92, 7.39, 25.51], [-2.41, 7.49, 27.59], [0.08, 9.73, 27.99], [-4.93, 9.84, 7.13], [-7.38, 7.38, 7.55], [-4.92, 9.84, 9.65], [-7.38, 9.84, 9.69], [-4.92, 7.38, 9.69], [-7.38, 7.38, 11.92], [-4.92, 9.84, 12.24], [-2.46, 12.31, 15.0], [-4.92, 9.84, 15.32], [-2.46, 12.31, 17.55], [-4.92, 7.38, 17.55], [-7.38, 9.84, 17.55], [-4.92, 9.84, 19.79], [-2.46, 12.31, 20.11], [-4.92, 9.84, 22.87], [-2.46, 12.31, 23.18], [-4.93, 9.85, 25.37], [-2.45, 9.86, 25.45], [-4.93, 12.3, 25.37], [-2.58, 12.35, 27.69], [-4.82, 9.93, 27.96], [-9.85, 19.68, 7.13], [-12.3, 17.23, 7.55], [-9.84, 19.69, 9.65], [2.46, 4.92, 9.69], [-9.84, 17.23, 9.69], [2.46, 2.46, 11.92], [4.92, 4.92, 12.24], [-12.31, 17.23, 15.0], [4.92, 4.92, 15.32], [2.46, 2.46, 17.55], [-9.84, 17.23, 17.55], [2.46, 4.92, 17.55], [0.0, 0.0, 19.79], [-12.31, 17.23, 20.11], [4.92, 4.92, 22.87], [2.46, 2.46, 23.18], [-9.86, 19.65, 25.39], [-12.31, 14.72, 25.45], [-0.04, 2.46, 25.44], [2.35, 2.36, 27.57], [-0.01, 0.06, 27.97], [-0.0, 4.92, 7.13], [-2.46, 2.46, 7.55], [0.0, 4.92, 9.65], [-2.46, 4.92, 9.69], [0.0, 2.46, 9.69], [-2.46, 2.46, 11.92], [-0.0, 4.92, 12.24], [2.46, 7.38, 15.0], [-0.0, 4.92, 15.32], [2.46, 7.38, 17.55], [-0.0, 2.46, 17.55], [-2.46, 4.92, 17.55], [0.0, 4.92, 19.79], [2.46, 7.38, 20.11], [-0.0, 4.92, 22.87], [2.46, 7.38, 23.18], [-0.0, 4.93, 25.35], [2.44, 4.91, 25.47], [0.04, 7.39, 25.46], [-2.41, 2.49, 27.68], [-0.04, 4.88, 28.0], [-0.08, 1.07, 40.87], [-12.19, 14.7, 40.56], [-11.75, 17.38, 40.52], [-9.56, 18.48, 39.16], [-12.29, 14.66, 37.74], [-11.67, 17.43, 37.59], [-9.06, 16.27, 37.41], [1.01, 1.63, 36.01], [-11.53, 17.49, 34.67], [3.82, 5.48, 34.56], [-13.22, 14.2, 34.28], [-10.95, 15.29, 32.97], [4.24, 5.52, 31.8], [-12.96, 14.27, 31.35], [-12.35, 17.08, 31.24], [-10.26, 18.23, 29.89], [-2.05, 5.0, 40.87], [0.61, 3.87, 40.56], [1.04, 6.55, 40.52], [-1.68, 2.73, 39.16], [0.51, 3.83, 37.74], [1.13, 6.6, 37.59], [3.74, 5.44, 37.41], [-0.96, 5.56, 36.01], [1.22, 6.68, 34.63], [-3.05, 4.49, 34.48], [-0.44, 3.36, 34.28], [1.77, 4.5, 32.89], [-2.93, 4.72, 31.67], [-0.31, 3.32, 31.42], [-0.11, 5.84, 30.42], [2.14, 7.04, 30.97], [-4.02, 8.94, 40.87], [-1.36, 7.81, 40.56], [-0.92, 10.49, 40.52], [-3.65, 6.67, 39.16], [-1.46, 7.77, 37.74], [-0.84, 10.54, 37.59], [-3.15, 4.46, 37.41], [-2.93, 9.5, 36.01], [-5.62, 5.68, 34.7], [-4.97, 8.43, 34.46], [-2.42, 7.25, 34.18], [-0.3, 8.44, 32.89], [-4.85, 8.46, 31.63], [-2.28, 7.36, 31.13], [-1.85, 10.1, 31.22], [-4.68, 6.32, 29.94], [-5.99, 12.88, 40.87], [-3.33, 11.75, 40.56], [-7.82, 9.5, 40.52], [-5.62, 10.6, 39.16], [-3.43, 11.71, 37.74], [-7.73, 9.55, 37.59], [-5.12, 8.39, 37.41], [-4.9, 13.44, 36.01], [-7.56, 9.64, 34.69], [-6.95, 12.43, 34.35], [-4.42, 11.22, 34.28], [-7.15, 7.4, 33.01], [-6.95, 12.42, 31.43], [-4.34, 11.35, 31.36], [-8.6, 9.14, 31.12], [-6.4, 10.02, 29.89], [-7.95, 16.82, 40.87], [-10.22, 10.76, 40.56], [-9.78, 13.44, 40.52], [-7.59, 14.54, 39.16], [-10.32, 10.72, 37.74], [-9.7, 13.49, 37.59], [-7.09, 12.33, 37.41], [-11.79, 12.45, 36.01], [-9.53, 13.55, 34.67], [-8.9, 16.37, 34.45], [-6.36, 15.16, 34.25], [-9.08, 11.27, 32.93], [-8.81, 16.53, 31.58], [-6.27, 15.22, 31.25], [-10.51, 13.02, 31.24], [-8.47, 14.25, 29.93]], "relaxed_positions_A": [[-4.93, 14.76, 7.13], [-7.38, 12.3, 7.55], [-4.92, 14.76, 9.65], [-7.38, 14.76, 9.69], [-4.92, 12.3, 9.69], [-7.38, 12.31, 11.92], [-4.92, 14.77, 12.24], [-7.38, 12.31, 15.0], [-4.92, 14.77, 15.32], [-7.38, 12.31, 17.55], [-4.92, 12.31, 17.55], [-7.38, 14.77, 17.55], [-9.84, 9.84, 19.79], [-7.38, 12.31, 20.11], [-4.92, 14.77, 22.87], [-7.38, 12.31, 23.18], [-4.93, 14.76, 25.47], [-7.38, 9.8, 25.46], [-9.83, 12.3, 25.43], [-7.36, 12.26, 27.56], [-5.0, 14.73, 27.95], [-9.85, 14.76, 7.13], [-12.3, 12.3, 7.55], [-9.84, 14.76, 9.65], [-12.3, 14.76, 9.69], [-9.84, 12.3, 9.69], [-12.31, 12.31, 11.92], [-9.84, 14.77, 12.24], [-7.38, 17.23, 15.0], [-9.84, 14.77, 15.32], [-7.38, 17.23, 17.55], [-9.84, 12.31, 17.55], [-12.31, 14.77, 17.55], [-9.84, 14.77, 19.79], [-7.38, 17.23, 20.11], [-9.84, 14.77, 22.87], [-7.38, 17.23, 23.18], [-9.84, 14.75, 25.41], [-7.4, 14.79, 25.42], [-9.87, 17.22, 25.47], [-7.35, 17.16, 27.81], [-9.92, 14.78, 27.99], [-0.0, 9.84, 7.13], [-2.46, 7.38, 7.55], [0.0, 9.84, 9.65], [-2.46, 9.84, 9.69], [0.0, 7.38, 9.69], [-2.46, 7.38, 11.92], [0.0, 9.84, 12.24], [-2.46, 7.38, 15.0], [0.0, 9.84, 15.32], [-2.46, 7.38, 17.55], [0.0, 7.38, 17.55], [-2.46, 9.84, 17.55], [-4.92, 4.92, 19.79], [-2.46, 7.38, 20.11], [0.0, 9.84, 22.87], [-2.46, 7.38, 23.18], [-4.91, 4.95, 25.42], [-2.45, 4.96, 25.4], [-4.93, 7.38, 25.5], [-2.42, 7.47, 27.65], [0.11, 9.69, 27.98], [-4.93, 9.84, 7.13], [-7.38, 7.38, 7.55], [-4.92, 9.84, 9.65], [-7.38, 9.84, 9.69], [-4.92, 7.38, 9.69], [-7.38, 7.38, 11.92], [-4.92, 9.84, 12.24], [-2.46, 12.31, 15.0], [-4.92, 9.84, 15.32], [-2.46, 12.31, 17.55], [-4.92, 7.38, 17.55], [-7.38, 9.84, 17.55], [-4.92, 9.84, 19.79], [-2.46, 12.31, 20.11], [-4.92, 9.84, 22.87], [-2.46, 12.31, 23.18], [-4.92, 9.85, 25.4], [-2.45, 9.85, 25.45], [-4.93, 12.3, 25.37], [-2.57, 12.34, 27.8], [-4.79, 9.92, 27.96], [-9.85, 19.68, 7.13], [-12.3, 17.23, 7.55], [-9.84, 19.69, 9.65], [2.46, 4.92, 9.69], [-9.84, 17.23, 9.69], [2.46, 2.46, 11.92], [4.92, 4.92, 12.24], [-12.31, 17.23, 15.0], [4.92, 4.92, 15.32], [2.46, 2.46, 17.55], [-9.84, 17.23, 17.55], [2.46, 4.92, 17.55], [0.0, 0.0, 19.79], [-12.31, 17.23, 20.11], [4.92, 4.92, 22.87], [2.46, 2.46, 23.18], [-9.86, 19.66, 25.42], [-12.31, 14.73, 25.44], [-0.04, 2.46, 25.43], [2.36, 2.36, 27.59], [0.01, 0.08, 27.97], [-0.0, 4.92, 7.13], [-2.46, 2.46, 7.55], [0.0, 4.92, 9.65], [-2.46, 4.92, 9.69], [0.0, 2.46, 9.69], [-2.46, 2.46, 11.92], [0.0, 4.92, 12.24], [2.46, 7.38, 15.0], [0.0, 4.92, 15.32], [2.46, 7.38, 17.55], [0.0, 2.46, 17.55], [-2.46, 4.92, 17.55], [0.0, 4.92, 19.79], [2.46, 7.38, 20.11], [0.0, 4.92, 22.87], [2.46, 7.38, 23.18], [-0.01, 4.94, 25.37], [2.44, 4.9, 25.45], [0.04, 7.39, 25.45], [-2.41, 2.47, 27.75], [-0.05, 4.87, 28.0], [-0.04, 1.04, 40.91], [-12.14, 14.68, 40.6], [-11.71, 17.36, 40.56], [-9.51, 18.46, 39.2], [-12.25, 14.64, 37.78], [-11.63, 17.41, 37.63], [-9.01, 16.25, 37.45], [1.05, 1.6, 36.04], [-11.48, 17.48, 34.7], [3.85, 5.48, 34.57], [-13.19, 14.2, 34.28], [-10.95, 15.33, 32.96], [4.2, 5.54, 31.79], [-12.99, 14.29, 31.37], [-12.41, 17.08, 31.21], [-10.34, 18.26, 29.92], [-2.0, 4.98, 40.91], [0.66, 3.85, 40.6], [1.09, 6.53, 40.56], [-1.64, 2.71, 39.2], [0.55, 3.81, 37.78], [1.17, 6.58, 37.63], [3.79, 5.42, 37.45], [-0.92, 5.54, 36.04], [1.24, 6.65, 34.6], [-3.02, 4.47, 34.5], [-0.44, 3.36, 34.31], [1.79, 4.44, 32.91], [-2.95, 4.75, 31.67], [-0.38, 3.36, 31.47], [-0.15, 5.86, 30.42], [2.07, 7.04, 31.04], [-3.97, 8.92, 40.91], [-1.31, 7.79, 40.6], [-0.88, 10.47, 40.56], [-3.61, 6.65, 39.2], [-1.42, 7.75, 37.78], [-0.8, 10.52, 37.63], [-3.11, 4.44, 37.45], [-2.88, 9.48, 36.04], [-5.58, 5.67, 34.72], [-4.93, 8.42, 34.48], [-2.39, 7.24, 34.18], [-0.29, 8.46, 32.88], [-4.85, 8.49, 31.61], [-2.31, 7.39, 31.14], [-1.9, 10.13, 31.2], [-4.7, 6.32, 29.95], [-5.94, 12.86, 40.91], [-3.28, 11.72, 40.6], [-7.77, 9.48, 40.56], [-5.57, 10.58, 39.2], [-3.39, 11.69, 37.78], [-7.69, 9.53, 37.63], [-5.07, 8.37, 37.45], [-4.85, 13.42, 36.04], [-7.53, 9.64, 34.71], [-6.89, 12.47, 34.29], [-4.4, 11.22, 34.3], [-7.11, 7.39, 33.05], [-6.92, 12.43, 31.38], [-4.34, 11.38, 31.41], [-8.61, 9.17, 31.13], [-6.4, 10.03, 29.91], [-7.91, 16.8, 40.91], [-10.17, 10.74, 40.6], [-9.74, 13.42, 40.56], [-7.54, 14.52, 39.2], [-10.28, 10.7, 37.78], [-9.66, 13.47, 37.63], [-7.04, 12.31, 37.45], [-11.74, 12.43, 36.04], [-9.5, 13.54, 34.67], [-8.87, 16.38, 34.46], [-6.33, 15.19, 34.27], [-9.05, 11.27, 32.95], [-8.8, 16.53, 31.56], [-6.27, 15.27, 31.33], [-10.52, 13.08, 31.28], [-8.44, 14.27, 29.94]], "largest_force_eV_per_A": 0.065}, "notes_on_the_results": {"warnings": ["The Fermi level has reached r²SCAN's own conduction band, whose carriers hold it back, so the barriers are less sure. The edges are read just behind the relaxed atoms.", "A negative barrier's size isn't reliable, since the edges were corrected after the charge had settled, and the k-mesh misses the band's extremum. It means that there is little or no barrier, and that the other is about the gap.", "The joined cell has rearranged, moving an atom of Au in AuSn by 1.5 Å, and another search could end elsewhere."]}, "run_times": ["structure search with the learned potential PET-MAD and D3 (206 atoms): 244 s on 16 vCPUs (Intel Xeon).", "r²SCAN+rVV10 potentials and edges of a bulk crystal in our DFT code (7 atoms): 10 s on 16 vCPUs (AMD EPYC).", "HSE06 band edges of a bulk crystal in our DFT code (7 atoms): 9 s on 16 vCPUs (AMD EPYC).", "r²SCAN+rVV10 relaxation of a slab in our DFT code, 5 runs (80 to 206 atoms): 174 to 1,088 s each on 16 vCPUs (Intel Xeon).", "r²SCAN+rVV10 single point of a slab in our DFT code, 2 runs (206 atoms): 456 to 476 s each on 60 vCPUs (AMD EPYC).", "r²SCAN+rVV10 single point of a slab in our DFT code, 3 runs (80 to 126 atoms): 223 to 350 s each on 16 vCPUs (Intel Xeon)."]}